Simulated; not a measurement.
{"formula": "Sr3AlP3", "space_group": "Pnma", "property": "Bader charges", "method": {"name": "r²SCAN+rVV10, with Bader's analysis of the density", "program": "our DFT code", "known_error": "In our tests on over 100 crystals, our DFT code's and VASP's mean charges of an element differed by 0.01 e in the median, and by about 0.3 e at most, in perchlorates, where our DFT code's match a calculation with all the electrons."}, "notes": ["Sites are numbered by element in the order of the structure's list, and are given only where an element's atoms differ by 0.05 e or more.", "A Bader charge is not an oxidation state: in a salt it's usually smaller, and in an alloy it also counts how the atoms share the space.", "Our own script averages the atoms' charges, and gives any maximum of the density on a bond between two like atoms of a non-metal or metalloid to those atoms."], "caution": "The crystal's structure or ground state is in some doubt; see the notes after the results.", "structure": {"cell": {"a": 12.731, "b": 4.245, "c": 13.507}, "sites": [["Sr", "4c", 0.0798, 0.25, 0.1038], ["Sr", "4c", 0.276, 0.25, 0.2953], ["Sr", "4c", 0.3635, 0.25, -0.0005], ["Al", "4c", 0.0565, 0.25, 0.7049], ["P", "4c", 0.0375, 0.25, 0.3446], ["P", "4c", 0.0887, 0.25, 0.8794], ["P", "4c", 0.2293, 0.25, 0.6286]], "relaxed_in": "r²SCAN+rVV10", "starting_structure": "a guess, made by putting other elements into another crystal's structure, and relaxing or resizing it with learned potentials"}, "values": {"mean_charges_e": {"Sr": 1.42, "Al": 2.01, "P": -2.09}, "charges_of_unlike_sites_e": {"Sr1": 1.44, "Sr2": 1.39, "Sr3": 1.42, "P1": -2.12, "P2": -2.07, "P3": -2.06}, "mean_basin_volumes_Å3": {"Sr": 19.8, "Al": 7.5, "P": 38.5}}, "ground_state": {"method": "r²SCAN+rVV10", "program": "our DFT code", "energy_above_hull_meV_per_atom": 17, "magnetic_order": "none"}, "notes_on_the_results": {"notes": ["The remaining notes are on the crystal's structure and ground state.", "The crystal lies 17 meV per atom above another structure of this formula, one built by analogy with a form of Sr₃GaP₃, in space group Cmce.", "At its size, the gap in r²SCAN+rVV10 is typically 20 to 40% too narrow, by our tests, and can be under half the real one."]}, "run_times": {"this_property": ["Our DFT code, r²SCAN+rVV10 single point with Bader charges (28 atoms, 48 k-points): 21 s on 16 vCPUs (AMD EPYC)."]}}